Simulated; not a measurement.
{"series": "Wet etching by H₂F₃⁻, with 3 further water molecules: Si(SiH₃)–SiH₃, with OH or F on the centre", "what_changes": "the number of F groups on the centre", "about": "These values are gathered from the members' own records, and the series may have further members that aren't given here. A pair of members is compared in the methods that have both. The methods disagree on it if two put it in opposite orders, each by more than any stated margin, and it's otherwise too close to tell if one is within that margin. Signs are counted likewise. A percentage is null where the mean size is within the margin. Agreement between methods doesn't show that they're right.", "quantities": [{"quantity": "the free-energy barrier at 25 °C, in kJ/mol, as the largest rise from the separate reactants, their complex or an intermediate", "methods_and_checks": ["Each cluster is a free molecule, whose name gives the bond that breaks after a dash, or as atoms 1 and 2 of its SMILES, and one step's rate isn't a film's etch rate. The functionals' values are def2-TZVPD single points by PySCF 2.15.1, in SMD water unless another continuum is named, on B3LYP-D4's structures, which a learned potential proposed, and with B3LYP-D4's vibrations. Any CCSD(T) is Psi4 1.11's DLPNO, with MP2's correction to the basis limit and ωB97M-V's solvation. The separate reactants are the cluster alone, and the etchant with its waters, each at 1 mol/L but for water, which is pure. Every method's barrier is along the path whose top is the lowest found by ωB97M-V, though it may start from a minimum beside that path, and every method's highest free energy is on that same path, which needn't be the lowest by the other methods. These calculations missed their check against measurements. ωB97M-V's barriers are 13 kJ/mol (17%) off on average for molecules in water, and order 49 of 53 clearly different pairs rightly, but its differences are about as far off as the measured ones are large. Against films' etch rates it's 27 kJ/mol (30%) off for Si, Ge and their compounds, and 44 (54%) too low for metals' oxides. It orders only 24 of 35 clear pairs of films rightly, and wrongly makes nitride faster than silica in dilute HF, and Ge slower than Si in H₂O₂."], "members": [{"member": "Si(SiH₃)(OH)₂–SiH₃", "note": "Associative.", "ωB97M-V": 48.4, "PBE0-D3(BJ)": 54.1, "r²SCAN-D4": 44.5, "LC-ωPBE-D3(BJ)": 72.3, "ωB97M-V in C-PCM": 51.4}, {"member": "Si(SiH₃)F₂–SiH₃", "note": "Associative. Its record lists a doubt.", "ωB97M-V": 65.5, "PBE0-D3(BJ)": 72.1, "r²SCAN-D4": 66.2, "LC-ωPBE-D3(BJ)": 86.4, "CCSD(T)": 73.0, "ωB97M-V in C-PCM": 69.2}], "agreement": {"margin": 4.0, "all methods": {"on_each_member's_sign": {"agree": 2, "disagree": 0}, "on_each_pair's_order": {"agree": 1, "disagree": 0}}, "PBE0-D3(BJ) against ωB97M-V": {"on_each_member's_sign": {"agree": 2, "disagree": 0}, "on_each_pair's_order": {"agree": 1, "disagree": 0}, "mean_difference": 6.15, "mean_absolute_difference_as_percent_of_the_mean_size": 10.8, "mean_absolute_difference_in_changes_between_members_as_percent_of_their_mean_size": 5.3}, "r²SCAN-D4 against ωB97M-V": {"on_each_member's_sign": {"agree": 2, "disagree": 0}, "on_each_pair's_order": {"agree": 1, "disagree": 0}, "mean_difference": -1.6, "mean_absolute_difference_as_percent_of_the_mean_size": 4.0, "mean_absolute_difference_in_changes_between_members_as_percent_of_their_mean_size": 26.9}, "LC-ωPBE-D3(BJ) against ωB97M-V": {"on_each_member's_sign": {"agree": 2, "disagree": 0}, "on_each_pair's_order": {"agree": 1, "disagree": 0}, "mean_difference": 22.4, "mean_absolute_difference_as_percent_of_the_mean_size": 39.3, "mean_absolute_difference_in_changes_between_members_as_percent_of_their_mean_size": 17.5}, "ωB97M-V in C-PCM against ωB97M-V": {"on_each_member's_sign": {"agree": 2, "disagree": 0}, "on_each_pair's_order": {"agree": 1, "disagree": 0}, "mean_difference": 3.35, "mean_absolute_difference_as_percent_of_the_mean_size": 5.9, "mean_absolute_difference_in_changes_between_members_as_percent_of_their_mean_size": 4.1}}}, {"quantity": "the path's highest free energy above the separate reactants at 25 °C, in kJ/mol", "methods_and_checks": ["Each cluster is a free molecule, whose name gives the bond that breaks after a dash, or as atoms 1 and 2 of its SMILES, and one step's rate isn't a film's etch rate. The functionals' values are def2-TZVPD single points by PySCF 2.15.1, in SMD water unless another continuum is named, on B3LYP-D4's structures, which a learned potential proposed, and with B3LYP-D4's vibrations. Any CCSD(T) is Psi4 1.11's DLPNO, with MP2's correction to the basis limit and ωB97M-V's solvation. The separate reactants are the cluster alone, and the etchant with its waters, each at 1 mol/L but for water, which is pure. Every method's barrier is along the path whose top is the lowest found by ωB97M-V, though it may start from a minimum beside that path, and every method's highest free energy is on that same path, which needn't be the lowest by the other methods. These calculations missed their check against measurements. ωB97M-V's barriers are 13 kJ/mol (17%) off on average for molecules in water, and order 49 of 53 clearly different pairs rightly, but its differences are about as far off as the measured ones are large. Against films' etch rates it's 27 kJ/mol (30%) off for Si, Ge and their compounds, and 44 (54%) too low for metals' oxides. It orders only 24 of 35 clear pairs of films rightly, and wrongly makes nitride faster than silica in dilute HF, and Ge slower than Si in H₂O₂."], "members": [{"member": "Si(SiH₃)(OH)₂–SiH₃", "ωB97M-V": 48.4, "PBE0-D3(BJ)": 54.1, "r²SCAN-D4": 44.5, "LC-ωPBE-D3(BJ)": 72.3, "ωB97M-V in C-PCM": 51.4}, {"member": "Si(SiH₃)F₂–SiH₃", "ωB97M-V": 60.6, "PBE0-D3(BJ)": 72.1, "r²SCAN-D4": 58.7, "LC-ωPBE-D3(BJ)": 86.4, "CCSD(T)": 73.0, "ωB97M-V in C-PCM": 69.2}], "agreement": {"margin": 4.0, "all methods": {"on_each_member's_sign": {"agree": 2, "disagree": 0}, "on_each_pair's_order": {"agree": 1, "disagree": 0}}, "PBE0-D3(BJ) against ωB97M-V": {"on_each_member's_sign": {"agree": 2, "disagree": 0}, "on_each_pair's_order": {"agree": 1, "disagree": 0}, "mean_difference": 8.6, "mean_absolute_difference_as_percent_of_the_mean_size": 15.8, "mean_absolute_difference_in_changes_between_members_as_percent_of_their_mean_size": 47.5}, "r²SCAN-D4 against ωB97M-V": {"on_each_member's_sign": {"agree": 2, "disagree": 0}, "on_each_pair's_order": {"agree": 1, "disagree": 0}, "mean_difference": -2.9, "mean_absolute_difference_as_percent_of_the_mean_size": 5.3, "mean_absolute_difference_in_changes_between_members_as_percent_of_their_mean_size": 16.4}, "LC-ωPBE-D3(BJ) against ωB97M-V": {"on_each_member's_sign": {"agree": 2, "disagree": 0}, "on_each_pair's_order": {"agree": 1, "disagree": 0}, "mean_difference": 24.9, "mean_absolute_difference_as_percent_of_the_mean_size": 45.6, "mean_absolute_difference_in_changes_between_members_as_percent_of_their_mean_size": 15.6}, "ωB97M-V in C-PCM against ωB97M-V": {"on_each_member's_sign": {"agree": 2, "disagree": 0}, "on_each_pair's_order": {"agree": 1, "disagree": 0}, "mean_difference": 5.8, "mean_absolute_difference_as_percent_of_the_mean_size": 10.6, "mean_absolute_difference_in_changes_between_members_as_percent_of_their_mean_size": 45.9}}}]}